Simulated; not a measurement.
{"formula": "Al4GeS4", "space_group": "Pa-3", "property": "Bader charges", "method": {"name": "r²SCAN, with Bader's analysis of the density", "program": "our DFT code", "known_error": "In our tests on over 100 crystals, our DFT code's and VASP's mean charges of an element differed by 0.01 e in the median, and by about 0.3 e at most, in perchlorates, where our DFT code's match a calculation with all the electrons."}, "notes": ["A Bader charge is not an oxidation state: in a salt it's usually smaller, and in an alloy it also counts how the atoms share the space.", "Our own script averages the atoms' charges, and gives any maximum of the density on a bond between two like atoms of a non-metal or metalloid to those atoms.", "The remaining notes are on the crystal's structure and ground state.", "The gap in r²SCAN is typically 20 to 30% too narrow, by our tests."], "structure": {"cell": {"a": 11.526}, "sites": [["Al", "8c", 0.2213, 0.2213, 0.2213], ["Al", "24d", 0.0384, 0.5691, 0.7227], ["Ge", "8c", 0.0982, 0.0982, 0.0982], ["S", "8c", 0.4158, 0.4158, 0.4158], ["S", "24d", 0.0883, 0.7492, 0.159]], "relaxed_in": "r²SCAN", "starting_structure": "a guess, made by putting other elements into another crystal's structure, and relaxing or resizing it with learned potentials"}, "values": {"mean_charges_e": {"Al": 2.16, "Ge": -2.22, "S": -1.61}, "mean_basin_volumes_Å3": {"Al": 6.8, "Ge": 39.7, "S": 31.1}}, "ground_state": {"method": "r²SCAN", "program": "our DFT code", "energy_above_hull_meV_per_atom": 0, "magnetic_order": "none"}, "run_times": {"this_property": ["Our DFT code, r²SCAN single point with Bader charges (72 atoms, 32 k-points): 50 s on 16 vCPUs (AMD EPYC)."]}}